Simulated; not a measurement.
{"material": "I-42m Zr₃GeO₈(001) on I4/mmm Ba₂HfS₄(001)", "family": "junctions of semiconductors and insulators", "design": {"substrate": "Ba2HfS4", "film": "Zr3GeO8", "fit": 1}, "method": "One abrupt interface between two stoichiometric slabs in vacuum, at 0 K, with the film strained to the substrate. Indices are on the axes of each space group's standard setting. Each crystal was relaxed beforehand in r²SCAN+rVV10 in VASP. The learned potential PET-MAD ranked its faces and endings, and with D3 chose the arrangement, and but for magnetic metals and some other magnets set the film's thinning and inner displacements and each slab's far face, which DFT holds as they are. r²SCAN+rVV10 in our DFT code (PAW, 480 eV, dipole correction) relaxed up to 6 Å on each side of the interface, and the same atoms of each slab alone, for up to three pairs of endings. The values are those of the pair with the highest work of separation less the cost of its two cuts, which is the potential's less what the bare slabs gain in DFT. Band edges are those of the unstrained bulk crystals in HSE06, plus any spin–orbit shift from r²SCAN in VASP, lined up by the atoms' potentials in each slab's middle, and followed to the interface along any field there.", "check_against_measurements": {"summary": "The valence offsets were compared with published measurements on 103 pairs, whatever face was measured, and the conduction offsets on 40, many of them derived from measured gaps. They were 0.91 and 0.93 eV off (root mean square). Half of the valence offsets were within 0.38 eV, but 19 missed by over 1 eV, and the worst by 3.9 eV. Sorted afterwards, those with a face that is said to be made neutral by a partly filled plane, or with a warning of a field, did no better than predicting no change, and those with a gap of over 6 eV were about 1.2 eV off. The work and the dipole are unchecked. About a fifth of the library was added after this comparison: most of its magnets, ordered alloys and semimetals, every crystal of over 24 atoms, and those with Pr, Nd or a noble gas.", "properties": {"valence offset": {"bar": "missed, with a mean error in a change of 0.92 eV, against a bar of 0.35 and 1.76 for predicting no change", "least_change_taken_as_resolved": "0.95 eV"}, "conduction offset": {"bar": "missed, with a mean error in a change of 0.70 eV, against a bar of 0.35 and 1.42 for predicting no change", "least_change_taken_as_resolved": "0.95 eV"}}}, "known_limit": "Our DFT code often warns that a k-mesh, which is shifted off Γ, lacks the crystal's symmetry. For 107 bulk crystals with that warning, the HSE06 gaps were within 0.1 eV of VASP's. Its effect on the slabs is untested.", "warnings": ["Nothing tests how far the two crystals would react in time, or whether this interface could be grown. Other faces, endings or oxygen contents can give very different values."], "substrate": {"formula": "Ba2HfS4", "space_group": "I4/mmm", "lattice_lengths_A": [4.922, 4.922, 15.737], "face": "(001)", "cells_in_the_ending": 1, "outer_planes_before_relaxing": "S, Ba at 0.3 Å, HfS₂ at 2.6 Å", "on_the_relaxed_bare_face": "each element's outermost atom lies at a depth of 0.0 Å for S, 0.4 Å for Ba and 2.5 Å for Hf", "hse06_gap_eV": 1.62, "r2scan_rvv10_gap_without_spin_orbit_coupling_eV": 1.15, "spin_orbit_coupling_included": true, "bare_ionisation_energy_eV": 4.9, "bare_electron_affinity_eV": 3.28}, "film": {"formula": "Zr3GeO8", "space_group": "I-42m", "lattice_lengths_A": [5.009, 5.009, 10.454], "face": "(001)", "cells_in_the_ending": 1, "outer_planes_before_relaxing": "O₂, ZrGe at 0.9 Å, O₂ at 1.9 Å, O₂ at 2.6 Å", "on_the_relaxed_bare_face": "each element's outermost atom lies at a depth of 0.0 Å for O, 0.7 Å for Ge and 0.9 Å for Zr", "note": "The lattice lengths are the unstrained crystal's, and the bare levels the strained film's.", "hse06_gap_eV": 5.72, "r2scan_rvv10_gap_without_spin_orbit_coupling_eV": 4.58, "spin_orbit_coupling_included": true, "bare_ionisation_energy_eV": 8.65, "bare_electron_affinity_eV": 2.93}, "fit": "1 cell of Zr₃GeO₈(001) on 1 of Ba₂HfS₄(001), with [100] along [010], in 24.2 Å² and 69 atoms; the film is strained by −1.7% and −1.7% in the plane and +1.4% along its normal", "values": {"valence_offset_eV": -2.31, "conduction_offset_eV": 1.78, "work_of_separation_J_per_m2": 0.8, "shortest_distance_across_A": 2.79, "interface_dipole_eV": 1.43, "alignment": "straddling (type I), with the lower conduction edge in Ba₂HfS₄ and the higher valence edge in Ba₂HfS₄"}, "standard_errors": {"work_of_separation_J_per_m2": 0.01, "valence_offset_eV": 0.07, "conduction_offset_eV": 0.07, "interface_dipole_eV": 0.16, "shortest_distance_across_A": 0.04}, "definitions": {"valence_offset_eV": "The film's valence edge less the substrate's.", "conduction_offset_eV": "The film's conduction edge less the substrate's.", "work_of_separation_J_per_m2": "The energy to part the interface into two relaxed slabs, with the film still strained.", "shortest_distance_across_A": "The shortest distance between an atom of the substrate and one of the film.", "interface_dipole_eV": "How far joining raises the film's levels against the substrate's, from where a common vacuum level puts them.", "standard_errors": "Rough allowances for tied endings, a field in a slab, charge in r²SCAN's bands or a semimetal's gap on the k-mesh. They aren't statistical, and leave out the method's own error."}, "search": ["the learned potential PET-MAD, with D3's dispersion, relaxed 32 placings of 2 pairs of endings, and has a work of separation of 0.90 J/m² for this one", "Ba₂HfS₄ ends, before relaxing and in one cell of its face, in S, Ba at 0.3 Å, HfS₂ at 2.6 Å", "Zr₃GeO₈ ends, before relaxing and in one cell of its face, in O₂, ZrGe at 0.9 Å, O₂ at 1.9 Å, O₂ at 2.6 Å"], "other_endings": ["in the same DFT with Zr₃GeO₈ ending in O₂, Zr₂ at 1.0 Å, O₂ at 1.9 Å, O₂ at 2.6 Å, which ranks 0.02 J/m² behind: valence offset −2.17 eV, conduction offset +1.92 eV, dipole +1.75 eV and work of separation 0.79 J/m², with a bare ionisation energy of 8.83 eV for Zr₃GeO₈ and Zr–S nearest across (its joined cell's furthest atom, of Zr, moved 0.49 Å)", "another pair of endings ties with the first, in this ranking or in the potential's alone, so its values could have come first"], "bonding": "shortest distance across 2.79 Å (O–Ba, the film's atom first); contacts within 1.17 times their covalent radii and 0.7 Å of both atoms' shortest: O–Ba 8.3 per nm² at 2.79 Å, Zr–S 4.1 per nm² at 2.81 Å, Ge–Ba 4.1 per nm² at 3.32 Å", "structure": {"cell_A": [[4.922, 0.0, 0.0], [0.0, 4.922, 0.0], [0.0, 0.0, 57.6]], "symbols": "S Ba Hf S S Ba S S Ba Hf S S Ba S S Ba Hf S S Ba S O O Zr Zr O O O O Zr Ge O O O O Zr Zr O O O O Zr Ge O O O O Zr Zr O O O O Zr Ge O O O O Zr Zr O O O O Zr Ge O O", "substrate_atoms": 21, "positions_from_the_learned_potential_A": [[4.92, 4.92, 7.19], [2.46, 2.46, 7.61], [0.0, 4.92, 9.71], [2.46, 4.92, 9.75], [0.0, 2.46, 9.75], [2.46, 2.46, 11.98], [4.92, 4.92, 12.3], [2.46, 2.46, 15.06], [4.92, 4.92, 15.38], [2.46, 2.46, 17.61], [4.92, 2.46, 17.61], [2.46, 4.92, 17.61], [0.0, 0.0, 19.85], [2.46, 2.46, 20.17], [4.92, 4.92, 22.93], [2.46, 2.46, 23.24], [4.92, 4.92, 25.51], [2.46, 4.92, 25.44], [0.0, 2.46, 25.44], [2.47, 2.45, 27.65], [4.91, 0.01, 28.01], [1.27, 3.64, 50.41], [3.9, 1.01, 50.41], [2.59, 4.78, 49.42], [0.12, 2.32, 49.42], [1.6, 1.33, 48.5], [3.58, 3.31, 48.5], [1.19, 3.73, 47.69], [3.98, 0.92, 47.69], [2.58, 2.32, 46.78], [0.12, 4.78, 46.76], [3.99, 3.72, 45.84], [1.18, 0.93, 45.84], [3.55, 1.35, 45.09], [1.61, 3.3, 45.09], [0.12, 2.32, 44.12], [2.58, 4.79, 44.12], [4.07, 3.81, 43.15], [1.09, 0.83, 43.16], [3.65, 1.28, 42.42], [1.52, 3.36, 42.42], [0.12, 4.78, 41.47], [2.58, 2.32, 41.47], [1.54, 1.26, 40.52], [3.63, 3.39, 40.52], [1.09, 3.81, 39.79], [4.08, 0.84, 39.79], [2.58, 4.79, 38.82], [0.12, 2.33, 38.82], [1.61, 1.35, 37.85], [3.55, 3.29, 37.86], [1.18, 3.74, 37.12], [3.98, 0.9, 37.12], [2.58, 2.32, 36.17], [0.12, 4.78, 36.17], [4.0, 3.73, 35.22], [1.17, 0.92, 35.22], [3.55, 1.36, 34.47], [1.62, 3.29, 34.46], [0.11, 2.34, 33.53], [2.57, 4.8, 33.53], [4.03, 3.8, 32.55], [1.13, 0.88, 32.55], [3.7, 1.22, 31.76], [1.46, 3.46, 31.74], [0.11, 4.81, 30.82], [2.58, 2.33, 30.96], [1.56, 1.29, 29.99], [3.62, 3.37, 29.99]], "relaxed_positions_A": [[4.92, 4.92, 7.19], [2.46, 2.46, 7.61], [0.0, 4.92, 9.71], [2.46, 4.92, 9.75], [0.0, 2.46, 9.75], [2.46, 2.46, 11.98], [4.92, 4.92, 12.3], [2.46, 2.46, 15.06], [4.92, 4.92, 15.38], [2.46, 2.46, 17.61], [4.92, 2.46, 17.61], [2.46, 4.92, 17.61], [0.0, 0.0, 19.85], [2.46, 2.46, 20.17], [4.92, 4.92, 22.93], [2.46, 2.46, 23.24], [4.93, 4.92, 25.48], [2.47, 4.92, 25.46], [0.01, 2.46, 25.46], [2.48, 2.44, 27.67], [4.92, -0.0, 28.03], [1.26, 3.66, 50.43], [3.89, 1.02, 50.44], [2.58, 4.8, 49.45], [0.12, 2.34, 49.45], [1.59, 1.35, 48.53], [3.57, 3.33, 48.53], [1.18, 3.74, 47.71], [3.97, 0.94, 47.72], [2.57, 2.34, 46.81], [0.11, 4.8, 46.79], [3.98, 3.74, 45.86], [1.17, 0.94, 45.86], [3.54, 1.37, 45.11], [1.61, 3.31, 45.11], [0.11, 2.34, 44.15], [2.57, 4.8, 44.15], [4.06, 3.83, 43.18], [1.08, 0.84, 43.18], [3.64, 1.3, 42.45], [1.51, 3.38, 42.45], [0.11, 4.8, 41.5], [2.57, 2.34, 41.5], [1.53, 1.28, 40.55], [3.62, 3.4, 40.55], [1.08, 3.83, 39.81], [4.07, 0.85, 39.81], [2.57, 4.8, 38.85], [0.11, 2.34, 38.85], [1.6, 1.37, 37.88], [3.54, 3.3, 37.88], [1.18, 3.76, 37.15], [3.97, 0.92, 37.15], [2.57, 2.34, 36.2], [0.11, 4.8, 36.2], [3.99, 3.74, 35.26], [1.16, 0.94, 35.26], [3.54, 1.37, 34.51], [1.61, 3.31, 34.5], [0.1, 2.35, 33.55], [2.57, 4.81, 33.55], [4.03, 3.81, 32.59], [1.11, 0.89, 32.59], [3.68, 1.24, 31.81], [1.46, 3.46, 31.79], [0.1, 4.82, 30.83], [2.57, 2.35, 30.99], [1.54, 1.3, 30.03], [3.62, 3.38, 30.03]], "largest_force_eV_per_A": 0.019}, "run_times": ["structure search with the learned potential PET-MAD and D3 (69 atoms): 227 s on 16 vCPUs (AMD EPYC).", "r²SCAN+rVV10 potentials and edges of a bulk crystal in our DFT code, 2 runs (7 to 12 atoms): 9 to 10 s each on 16 vCPUs (AMD EPYC, Intel Xeon).", "HSE06 band edges of a bulk crystal in our DFT code, 2 runs (7 to 12 atoms): 9 to 13 s each on 16 vCPUs (AMD EPYC).", "r²SCAN+rVV10 relaxation of a slab in our DFT code, 5 runs (21 to 69 atoms): 46 to 272 s each on 16 vCPUs (Intel Xeon).", "r²SCAN+rVV10 single point of a slab in our DFT code, 5 runs (21 to 69 atoms): 13 to 40 s each on 16 vCPUs (Intel Xeon)."]}